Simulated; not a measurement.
{"material": "P-3m1 Sm₂O₂S(0001) on Pn-3m SiC₂N₄(110)", "family": "junctions of semiconductors and insulators", "design": {"substrate": "SiC2N4", "film": "Sm2O2S", "fit": 1}, "method": "One abrupt interface between two stoichiometric slabs in vacuum, at 0 K, with the film strained to the substrate. Indices are on the axes of each space group's standard setting. Each crystal was relaxed beforehand in r²SCAN+rVV10 in VASP. The learned potential PET-MAD ranked its faces and endings, and with D3 chose the arrangement, and but for magnetic metals and some other magnets set the film's thinning and inner displacements and each slab's far face, which DFT holds as they are. r²SCAN+rVV10 in our DFT code (PAW, 480 eV, dipole correction) relaxed up to 6 Å on each side of the interface, and the same atoms of each slab alone, for up to three pairs of endings. The values are those of the pair with the highest work of separation less the cost of its two cuts, which is the potential's less what the bare slabs gain in DFT. Band edges are those of the unstrained bulk crystals in HSE06, plus any spin–orbit shift from r²SCAN in VASP, lined up by the atoms' potentials in each slab's middle, and followed to the interface along any field there.", "check_against_measurements": {"summary": "The valence offsets were compared with published measurements on 103 pairs, whatever face was measured, and the conduction offsets on 40, many of them derived from measured gaps. They were 0.91 and 0.93 eV off (root mean square). Half of the valence offsets were within 0.38 eV, but 19 missed by over 1 eV, and the worst by 3.9 eV. Sorted afterwards, those with a face that is said to be made neutral by a partly filled plane, or with a warning of a field, did no better than predicting no change, and those with a gap of over 6 eV were about 1.2 eV off. The work and the dipole are unchecked. About a fifth of the library was added after this comparison: most of its magnets, ordered alloys and semimetals, every crystal of over 24 atoms, and those with Pr, Nd or a noble gas.", "properties": {"valence offset": {"bar": "missed, with a mean error in a change of 0.92 eV, against a bar of 0.35 and 1.76 for predicting no change", "least_change_taken_as_resolved": "0.95 eV"}, "conduction offset": {"bar": "missed, with a mean error in a change of 0.70 eV, against a bar of 0.35 and 1.42 for predicting no change", "least_change_taken_as_resolved": "0.95 eV"}}}, "known_limit": "Where our DFT code holds a lanthanide's 4f shell in the core, it uses pslibrary's PAW files with an added f projector. That projector was set by agreement with VASP, so a repeat in VASP isn't wholly independent.", "warnings": ["The 4f electrons of Sm are held in the core, as for a trivalent atom, by pslibrary's PAW files with an added f projector that was set by agreement with VASP.", "Nothing tests how far the two crystals would react in time, or whether this interface could be grown. Other faces, endings or oxygen contents can give very different values."], "caution": "Some of these results are doubtful; see the notes after them.", "substrate": {"formula": "SiC2N4", "space_group": "Pn-3m", "lattice_lengths_A": [6.639, 6.639, 6.639], "face": "(110)", "cells_in_the_ending": 1, "outer_planes_before_relaxing": "N, C at 1.0 Å, N at 2.0 Å (the cut goes through a plane of N₂, and leaves it partly filled, with N)", "on_the_relaxed_bare_face": "each element's outermost atom lies at a depth of 0.0 Å for N, 0.1 Å for C and 0.9 Å for Si", "hse06_gap_eV": 5.56, "r2scan_rvv10_gap_without_spin_orbit_coupling_eV": 4.79, "spin_orbit_coupling_included": false, "bare_ionisation_energy_eV": 7.93, "bare_electron_affinity_eV": 2.37}, "film": {"formula": "Sm2O2S", "space_group": "P-3m1", "lattice_lengths_A": [3.892, 3.892, 6.72], "face": "(0001)", "cells_in_the_ending": 1, "outer_planes_before_relaxing": "O, Sm at 0.6 Å, S at 2.5 Å", "on_the_relaxed_bare_face": "each element's outermost atom lies at a depth of 0.0 Å for O, 0.6 Å for Sm and 2.6 Å for S", "note": "The lattice lengths are the unstrained crystal's, and the bare levels the strained film's.", "hse06_gap_eV": 3.93, "r2scan_rvv10_gap_without_spin_orbit_coupling_eV": 3.23, "spin_orbit_coupling_included": true, "bare_ionisation_energy_eV": 6.06, "bare_electron_affinity_eV": 2.12}, "fit": "10 cells of Sm₂O₂S(0001) on 2 of SiC₂N₄(110), with [1-100] along [001], in 124.7 Å² and 262 atoms; the film is strained by −1.5% and −3.5% in the plane and +1.9% along its normal", "values": {"valence_offset_eV": 0.45, "conduction_offset_eV": -1.18, "work_of_separation_J_per_m2": 0.72, "shortest_distance_across_A": 1.63, "interface_dipole_eV": -1.43, "alignment": "straddling (type I), with the lower conduction edge in Sm₂O₂S and the higher valence edge in Sm₂O₂S"}, "standard_errors": {}, "definitions": {"valence_offset_eV": "The film's valence edge less the substrate's.", "conduction_offset_eV": "The film's conduction edge less the substrate's.", "work_of_separation_J_per_m2": "The energy to part the interface into two relaxed slabs, with the film still strained.", "shortest_distance_across_A": "The shortest distance between an atom of the substrate and one of the film.", "interface_dipole_eV": "How far joining raises the film's levels against the substrate's, from where a common vacuum level puts them."}, "search": ["the learned potential PET-MAD, with D3's dispersion, relaxed 32 placings, and has a work of separation of 0.10 J/m² for this one", "SiC₂N₄ ends, before relaxing and in one cell of its face, in N, C at 1.0 Å, N at 2.0 Å (the cut goes through a plane of N₂, and leaves it partly filled, with N)", "Sm₂O₂S ends, before relaxing and in one cell of its face, in O, Sm at 0.6 Å, S at 2.5 Å", "the potential has no spin, and was given Y in place of Sm"], "other_endings": [], "bonding": "shortest distance across 1.63 Å (O–Si, the film's atom first); contacts within 1.17 times their covalent radii and 0.7 Å of both atoms' shortest: O–Si 1.6 per nm² at 1.63–1.64 Å, Sm–N 5.6 per nm² at 2.54–3.10 Å, Sm–C 2.4 per nm² at 2.73–3.17 Å", "structure": {"cell_A": [[6.639, 0.0, 0.0], [0.0, 18.779, 0.0], [0.0, 0.0, 51.84]], "symbols": "N C N Si Si C C N N N N N N C C N N Si Si C C N N N N N N C C N N Si Si C C N N N N N N C C N N Si Si C C N N N N N C N N C N Si Si C C N N N N N N C C N N Si Si C C N N N N N N C C N N Si Si C C N N N N N N C C N N Si Si C C N N N N N C N O Sm S Sm O O Sm S Sm O O Sm S Sm O O Sm S Sm O O Sm S Sm O O Sm S Sm O O Sm S Sm O O Sm S Sm O O Sm S Sm O O Sm S Sm O O Sm S Sm O O Sm S Sm O O Sm S Sm O O Sm S Sm O O Sm S Sm O O Sm S Sm O O Sm S Sm O O Sm S Sm O O Sm S Sm O O Sm S Sm O O Sm S Sm O O Sm S Sm O O Sm S Sm O O Sm S Sm O O Sm S Sm O O Sm S Sm O O Sm S Sm O O Sm S Sm O O Sm S Sm O O Sm S Sm O", "substrate_atoms": 112, "positions_from_the_learned_potential_A": [[1.83, 4.97, 6.5], [1.46, 5.06, 7.62], [1.13, 5.14, 8.84], [6.59, 5.15, 9.95], [3.69, 0.44, 10.47], [4.73, 7.36, 10.08], [5.07, 2.67, 9.84], [3.88, 8.24, 10.32], [5.46, 6.46, 9.86], [4.66, 1.5, 9.72], [5.55, 3.74, 9.91], [2.43, 1.0, 11.38], [0.52, 5.23, 11.54], [1.7, 0.45, 12.2], [1.46, 4.98, 12.26], [0.97, 0.0, 13.01], [2.35, 4.69, 13.01], [0.0, 0.0, 14.37], [3.32, 4.69, 14.37], [4.98, 2.35, 14.37], [4.98, 7.04, 14.37], [4.29, 3.33, 14.37], [5.67, 1.37, 14.37], [4.29, 6.06, 14.37], [5.67, 8.02, 14.37], [2.35, 4.69, 15.74], [0.97, 0.0, 15.74], [1.66, 4.69, 16.72], [1.66, 0.0, 16.72], [0.97, 4.69, 17.7], [2.35, 0.0, 17.7], [0.0, 4.69, 19.07], [3.32, 0.0, 19.07], [4.98, 7.04, 19.07], [4.98, 2.35, 19.07], [4.29, 8.02, 19.07], [5.67, 6.06, 19.07], [4.29, 1.37, 19.07], [5.67, 3.33, 19.07], [2.31, 18.73, 20.43], [0.99, 4.68, 20.48], [1.25, 0.32, 20.87], [1.89, 4.52, 21.22], [0.17, 0.66, 21.32], [2.81, 4.26, 22.01], [6.48, 0.66, 23.0], [4.01, 5.26, 22.56], [5.52, 3.32, 23.3], [4.55, 7.85, 22.62], [5.32, 4.56, 23.27], [5.74, 2.17, 23.38], [3.79, 6.87, 22.46], [5.18, 8.84, 22.7], [1.22, 0.36, 23.82], [1.9, 0.33, 24.85], [3.08, 9.7, 24.91], [1.83, 14.36, 6.5], [1.46, 14.45, 7.62], [1.13, 14.53, 8.84], [6.59, 14.54, 9.95], [3.69, 9.83, 10.47], [4.73, 16.75, 10.08], [5.07, 12.06, 9.84], [3.88, 17.63, 10.32], [5.46, 15.85, 9.86], [4.66, 10.89, 9.72], [5.55, 13.13, 9.91], [2.43, 10.39, 11.38], [0.52, 14.62, 11.54], [1.7, 9.84, 12.2], [1.46, 14.37, 12.26], [0.97, 9.39, 13.01], [2.35, 14.08, 13.01], [0.0, 9.39, 14.37], [3.32, 14.08, 14.37], [4.98, 11.74, 14.37], [4.98, 16.43, 14.37], [4.29, 12.72, 14.37], [5.67, 10.76, 14.37], [4.29, 15.45, 14.37], [5.67, 17.41, 14.37], [2.35, 14.08, 15.74], [0.97, 9.39, 15.74], [1.66, 14.08, 16.72], [1.66, 9.39, 16.72], [0.97, 14.08, 17.7], [2.35, 9.39, 17.7], [0.0, 14.08, 19.07], [3.32, 9.39, 19.07], [4.98, 16.43, 19.07], [4.98, 11.74, 19.07], [4.29, 17.41, 19.07], [5.67, 15.45, 19.07], [4.29, 10.76, 19.07], [5.67, 12.72, 19.07], [2.35, 9.34, 20.45], [0.97, 14.1, 20.49], [1.42, 9.89, 20.99], [1.81, 14.04, 21.32], [0.49, 10.44, 21.55], [2.67, 13.88, 22.19], [6.44, 9.97, 23.04], [3.89, 14.66, 22.96], [5.32, 12.55, 23.59], [4.63, 17.28, 23.15], [5.04, 13.77, 23.73], [5.66, 11.43, 23.52], [3.89, 16.29, 22.99], [5.23, 18.28, 23.28], [0.8, 9.27, 24.13], [1.97, 9.52, 24.52], [2.59, 0.29, 25.82], [3.51, 9.69, 45.34], [4.62, 11.57, 44.75], [5.73, 9.7, 42.87], [3.51, 9.7, 41.0], [4.62, 11.57, 40.45], [3.5, 9.7, 38.67], [4.61, 11.57, 38.05], [5.72, 9.7, 36.13], [3.51, 9.7, 34.22], [4.62, 11.57, 33.6], [3.5, 9.7, 31.82], [4.61, 11.57, 31.24], [5.68, 9.7, 29.4], [3.47, 9.71, 27.25], [4.63, 11.65, 26.94], [3.51, 13.45, 45.34], [4.62, 15.33, 44.75], [5.73, 13.45, 42.87], [3.51, 13.45, 41.0], [4.62, 15.33, 40.45], [3.5, 13.45, 38.67], [4.61, 15.33, 38.05], [5.72, 13.45, 36.13], [3.51, 13.45, 34.22], [4.62, 15.33, 33.6], [3.5, 13.45, 31.82], [4.61, 15.34, 31.24], [5.71, 13.46, 29.42], [3.48, 13.47, 27.53], [4.57, 15.35, 26.87], [0.19, 11.57, 45.34], [1.3, 13.45, 44.75], [2.41, 11.57, 42.87], [0.19, 11.57, 41.0], [1.3, 13.45, 40.45], [0.18, 11.57, 38.67], [1.29, 13.45, 38.05], [2.4, 11.57, 36.13], [0.19, 11.57, 34.22], [1.3, 13.45, 33.6], [0.18, 11.57, 31.82], [1.3, 13.45, 31.24], [2.4, 11.58, 29.39], [0.15, 11.58, 27.58], [1.3, 13.44, 26.9], [3.51, 17.21, 45.34], [4.62, 0.3, 44.75], [5.73, 17.21, 42.87], [3.51, 17.21, 41.0], [4.62, 0.31, 40.45], [3.5, 17.21, 38.67], [4.61, 0.31, 38.05], [5.72, 17.21, 36.13], [3.51, 17.21, 34.22], [4.62, 0.31, 33.6], [3.5, 17.21, 31.82], [4.62, 0.31, 31.23], [5.72, 17.2, 29.41], [3.51, 17.29, 27.38], [4.9, 0.31, 27.0], [0.19, 15.33, 45.34], [1.3, 17.21, 44.75], [2.41, 15.33, 42.87], [0.19, 15.33, 41.0], [1.3, 17.21, 40.45], [0.18, 15.33, 38.67], [1.29, 17.21, 38.05], [2.4, 15.33, 36.13], [0.19, 15.33, 34.22], [1.3, 17.21, 33.6], [0.18, 15.33, 31.82], [1.29, 17.2, 31.23], [2.41, 15.34, 29.4], [0.15, 15.3, 27.53], [1.24, 17.05, 26.98], [3.51, 2.18, 45.34], [4.62, 4.06, 44.75], [5.73, 2.18, 42.87], [3.51, 2.18, 41.0], [4.62, 4.06, 40.45], [3.5, 2.18, 38.67], [4.61, 4.06, 38.05], [5.72, 2.18, 36.13], [3.51, 2.19, 34.22], [4.62, 4.06, 33.6], [3.5, 2.18, 31.82], [4.61, 4.06, 31.23], [5.72, 2.19, 29.41], [3.52, 2.11, 27.36], [4.57, 4.04, 26.86], [0.19, 0.31, 45.34], [1.3, 2.18, 44.75], [2.41, 0.31, 42.87], [0.19, 0.31, 41.0], [1.3, 2.18, 40.45], [0.18, 0.31, 38.67], [1.29, 2.18, 38.05], [2.4, 0.31, 36.13], [0.19, 0.31, 34.22], [1.3, 2.18, 33.6], [0.18, 0.31, 31.82], [1.29, 2.19, 31.23], [2.45, 0.31, 29.36], [0.33, 0.31, 27.51], [1.24, 2.34, 26.97], [3.51, 5.94, 45.34], [4.62, 7.82, 44.75], [5.73, 5.94, 42.87], [3.51, 5.94, 41.0], [4.62, 7.82, 40.45], [3.5, 5.94, 38.67], [4.61, 7.82, 38.05], [5.72, 5.94, 36.13], [3.51, 5.94, 34.22], [4.62, 7.82, 33.6], [3.5, 5.94, 31.82], [4.61, 7.82, 31.23], [5.7, 5.94, 29.41], [3.47, 5.93, 27.52], [4.61, 7.76, 26.93], [0.19, 4.06, 45.34], [1.3, 5.94, 44.75], [2.41, 4.06, 42.87], [0.19, 4.06, 41.0], [1.3, 5.94, 40.45], [0.18, 4.06, 38.67], [1.29, 5.94, 38.05], [2.4, 4.06, 36.13], [0.19, 4.06, 34.22], [1.3, 5.94, 33.6], [0.18, 4.06, 31.82], [1.3, 5.94, 31.23], [2.41, 4.05, 29.4], [0.15, 4.09, 27.54], [1.28, 5.96, 26.92], [0.19, 7.82, 45.34], [1.3, 9.69, 44.75], [2.41, 7.82, 42.87], [0.19, 7.82, 41.0], [1.3, 9.7, 40.45], [0.18, 7.82, 38.67], [1.29, 9.7, 38.05], [2.4, 7.82, 36.13], [0.19, 7.82, 34.22], [1.3, 9.7, 33.6], [0.18, 7.82, 31.82], [1.29, 9.69, 31.22], [2.4, 7.82, 29.39], [0.15, 7.83, 27.53], [1.18, 9.71, 27.07]], "relaxed_positions_A": [[1.83, 4.97, 6.5], [1.46, 5.06, 7.62], [1.13, 5.14, 8.84], [6.59, 5.15, 9.95], [3.69, 0.44, 10.47], [4.73, 7.36, 10.08], [5.07, 2.67, 9.84], [3.88, 8.24, 10.32], [5.46, 6.46, 9.86], [4.66, 1.5, 9.72], [5.55, 3.74, 9.91], [2.43, 1.0, 11.38], [0.52, 5.23, 11.54], [1.7, 0.45, 12.2], [1.46, 4.98, 12.26], [0.97, 0.0, 13.01], [2.35, 4.69, 13.01], [0.0, 0.0, 14.37], [3.32, 4.69, 14.37], [4.98, 2.35, 14.37], [4.98, 7.04, 14.37], [4.29, 3.33, 14.37], [5.67, 1.37, 14.37], [4.29, 6.06, 14.37], [5.67, 8.02, 14.37], [2.35, 4.69, 15.74], [0.97, 0.0, 15.74], [1.66, 4.69, 16.72], [1.66, 0.0, 16.72], [0.97, 4.69, 17.7], [2.35, 0.0, 17.7], [0.0, 4.69, 19.07], [3.32, 0.0, 19.07], [4.98, 7.04, 19.07], [4.98, 2.35, 19.07], [4.29, 8.02, 19.07], [5.67, 6.06, 19.07], [4.29, 1.37, 19.07], [5.67, 3.33, 19.07], [2.3, 18.72, 20.42], [0.98, 4.69, 20.47], [1.18, -0.31, 20.81], [1.61, 4.72, 21.5], [0.07, -0.57, 21.21], [2.21, 4.74, 22.56], [5.84, 0.01, 22.57], [3.74, 4.89, 23.3], [4.87, 2.57, 22.36], [4.57, 7.59, 22.74], [4.78, 3.78, 22.52], [4.97, 1.39, 22.12], [4.26, 6.5, 23.18], [4.85, 8.68, 22.31], [0.32, 0.43, 23.76], [1.54, 0.66, 23.91], [2.71, 9.97, 23.89], [1.83, 14.36, 6.5], [1.46, 14.45, 7.62], [1.13, 14.53, 8.84], [6.59, 14.54, 9.95], [3.69, 9.83, 10.47], [4.73, 16.75, 10.08], [5.07, 12.06, 9.84], [3.88, 17.63, 10.32], [5.46, 15.85, 9.86], [4.66, 10.89, 9.72], [5.55, 13.13, 9.91], [2.43, 10.39, 11.38], [0.52, 14.62, 11.54], [1.7, 9.84, 12.2], [1.46, 14.37, 12.26], [0.97, 9.39, 13.01], [2.35, 14.08, 13.01], [0.0, 9.39, 14.37], [3.32, 14.08, 14.37], [4.98, 11.74, 14.37], [4.98, 16.43, 14.37], [4.29, 12.72, 14.37], [5.67, 10.76, 14.37], [4.29, 15.45, 14.37], [5.67, 17.41, 14.37], [2.35, 14.08, 15.74], [0.97, 9.39, 15.74], [1.66, 14.08, 16.72], [1.66, 9.39, 16.72], [0.97, 14.08, 17.7], [2.35, 9.39, 17.7], [0.0, 14.08, 19.07], [3.32, 9.39, 19.07], [4.98, 16.43, 19.07], [4.98, 11.74, 19.07], [4.29, 17.41, 19.07], [5.67, 15.45, 19.07], [4.29, 10.76, 19.07], [5.67, 12.72, 19.07], [2.28, 9.4, 20.4], [1.01, 14.06, 20.42], [1.22, 9.83, 20.77], [0.97, 14.08, 21.62], [0.15, 10.27, 21.14], [0.97, 14.09, 22.83], [5.86, 10.02, 22.55], [2.34, 14.42, 23.79], [4.26, 12.36, 23.16], [3.89, 16.74, 23.21], [3.58, 13.29, 23.57], [4.98, 11.48, 22.77], [2.97, 15.97, 23.43], [4.76, 17.56, 23.07], [0.28, 9.66, 23.84], [1.54, 9.84, 23.79], [2.65, 0.9, 24.3], [3.65, 10.29, 44.32], [4.76, 12.17, 43.73], [5.86, 10.29, 41.85], [3.65, 10.29, 39.98], [4.76, 12.17, 39.43], [3.64, 10.29, 37.65], [4.75, 12.17, 37.03], [5.86, 10.29, 35.11], [3.65, 10.29, 33.2], [4.76, 12.17, 32.58], [3.64, 10.29, 30.8], [4.76, 12.16, 30.21], [5.82, 10.3, 28.3], [3.63, 10.3, 26.24], [4.9, 12.16, 25.85], [3.65, 14.05, 44.32], [4.76, 15.93, 43.73], [5.86, 14.05, 41.85], [3.65, 14.05, 39.98], [4.76, 15.93, 39.43], [3.64, 14.05, 37.65], [4.75, 15.93, 37.03], [5.86, 14.05, 35.11], [3.65, 14.05, 33.2], [4.76, 15.93, 32.58], [3.64, 14.05, 30.8], [4.76, 15.94, 30.2], [5.95, 14.05, 28.34], [3.88, 14.03, 26.5], [4.87, 15.88, 25.79], [0.33, 12.17, 44.32], [1.44, 14.05, 43.73], [2.54, 12.17, 41.85], [0.33, 12.17, 39.98], [1.44, 14.05, 39.43], [0.32, 12.17, 37.65], [1.43, 14.05, 37.03], [2.54, 12.17, 35.11], [0.33, 12.17, 33.2], [1.44, 14.05, 32.58], [0.32, 12.17, 30.8], [1.46, 14.05, 30.21], [2.59, 12.24, 28.3], [0.35, 12.15, 26.5], [1.79, 14.29, 25.33], [3.65, 17.8, 44.32], [4.76, 0.9, 43.73], [5.86, 17.8, 41.85], [3.65, 17.8, 39.98], [4.76, 0.9, 39.43], [3.64, 17.81, 37.65], [4.75, 0.9, 37.03], [5.86, 17.81, 35.11], [3.65, 17.81, 33.2], [4.76, 0.9, 32.58], [3.64, 17.81, 30.8], [4.75, 0.91, 30.16], [5.84, 17.79, 28.3], [3.64, 17.79, 26.2], [4.83, 0.85, 25.84], [0.33, 15.93, 44.32], [1.44, 17.8, 43.73], [2.54, 15.93, 41.85], [0.33, 15.93, 39.98], [1.44, 17.81, 39.43], [0.32, 15.93, 37.65], [1.43, 17.8, 37.03], [2.54, 15.93, 35.11], [0.33, 15.93, 33.2], [1.44, 17.81, 32.58], [0.32, 15.93, 30.8], [1.44, 17.8, 30.17], [2.59, 15.9, 28.28], [0.35, 15.96, 26.47], [1.42, 17.68, 25.91], [3.65, 2.78, 44.32], [4.76, 4.66, 43.73], [5.86, 2.78, 41.85], [3.65, 2.78, 39.98], [4.76, 4.66, 39.43], [3.64, 2.78, 37.65], [4.75, 4.66, 37.03], [5.86, 2.78, 35.11], [3.65, 2.78, 33.2], [4.76, 4.66, 32.58], [3.64, 2.78, 30.8], [4.76, 4.66, 30.18], [5.79, 2.84, 28.2], [3.46, 2.57, 26.08], [3.82, 4.6, 24.91], [0.33, 0.9, 44.32], [1.44, 2.78, 43.73], [2.54, 0.9, 41.85], [0.33, 0.9, 39.98], [1.44, 2.78, 39.43], [0.32, 0.9, 37.65], [1.43, 2.78, 37.03], [2.54, 0.9, 35.11], [0.33, 0.9, 33.2], [1.44, 2.78, 32.58], [0.32, 0.9, 30.8], [1.43, 2.77, 30.16], [2.55, 0.9, 28.24], [0.31, 0.87, 26.34], [1.27, 2.85, 25.76], [3.65, 6.54, 44.32], [4.76, 8.41, 43.73], [5.86, 6.54, 41.85], [3.65, 6.54, 39.98], [4.76, 8.42, 39.43], [3.64, 6.54, 37.65], [4.75, 8.42, 37.03], [5.86, 6.54, 35.11], [3.65, 6.54, 33.2], [4.76, 8.42, 32.58], [3.64, 6.54, 30.8], [4.75, 8.42, 30.17], [5.8, 6.53, 28.19], [3.53, 6.63, 26.24], [4.7, 8.4, 25.73], [0.33, 4.66, 44.32], [1.44, 6.54, 43.73], [2.54, 4.66, 41.85], [0.33, 4.66, 39.98], [1.44, 6.54, 39.43], [0.32, 4.66, 37.65], [1.43, 6.54, 37.03], [2.54, 4.66, 35.11], [0.33, 4.66, 33.2], [1.44, 6.54, 32.58], [0.32, 4.66, 30.8], [1.44, 6.55, 30.17], [2.58, 4.65, 28.18], [0.47, 4.71, 26.47], [1.38, 6.6, 25.68], [0.33, 8.41, 44.32], [1.44, 10.29, 43.73], [2.54, 8.41, 41.85], [0.33, 8.42, 39.98], [1.44, 10.29, 39.43], [0.32, 8.42, 37.65], [1.43, 10.29, 37.03], [2.54, 8.42, 35.11], [0.33, 8.42, 33.2], [1.44, 10.29, 32.58], [0.32, 8.42, 30.8], [1.44, 10.29, 30.16], [2.54, 8.38, 28.26], [0.24, 8.47, 26.25], [1.41, 10.37, 26.21]], "largest_force_eV_per_A": 0.481}, "notes_on_the_results": {"warnings": ["Alone, the slab of SiC₂N₄ carries a field, by which its bare levels were moved 0.25 eV.", "Alone, the slab of SiC₂N₄ has states deep in its gap, as a face that isn't fully reconstructed does. Its bare levels, the dipole and the work may therefore be far from a real surface's, and so may the line-up where the crystals hardly bond.", "The slab of Sm₂O₂S carries a field, by which its levels are put 0.15 eV lower at the interface than in its middle. The values are less sure for that.", "The joined cell has rearranged, moving an atom of N in SiC₂N₄ by 3.3 Å and an atom of O in Sm₂O₂S by 1.2 Å, and another search could end elsewhere.", "Alone, the slab of SiC₂N₄ has rearranged, moving an atom of N by 3.4 Å. Its bare levels are that slab's, and the work is measured against it.", "Relaxation hadn't settled in the joined cell (0.48 eV/Å)."]}, "run_times": ["structure search with the learned potential PET-MAD and D3 (262 atoms): 1,285 s on 16 vCPUs (AMD EPYC).", "r²SCAN+rVV10 potentials and edges of a bulk crystal in our DFT code, 2 runs (5 to 14 atoms): 5 to 7 s each on 16 vCPUs (AMD EPYC).", "HSE06 band edges of a bulk crystal in our DFT code (14 atoms): 7 s on 16 vCPUs (AMD EPYC).", "HSE06 band edges of a bulk crystal in our DFT code (5 atoms): 22 s on 16 vCPUs (AMD EPYC).", "r²SCAN+rVV10 relaxation of a slab in our DFT code, 3 runs (262 atoms): 3,420 to 3,825 s each on 60 vCPUs (Intel Xeon).", "r²SCAN+rVV10 single point of a slab in our DFT code (262 atoms): 312 s on 60 vCPUs (Intel Xeon).", "r²SCAN+rVV10 relaxation of a slab in our DFT code, 2 runs (112 to 150 atoms): 214 to 339 s each on 16 vCPUs (AMD EPYC).", "r²SCAN+rVV10 single point of a slab in our DFT code, 2 runs (112 to 150 atoms): 48 to 49 s each on 16 vCPUs (AMD EPYC)."]}